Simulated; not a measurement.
{"property": "local vibrational modes of a defect", "host": "β-Ga₂O₃", "formula": "Ga2O3", "defect": "Be on a site of Ga paired with Sn on a site of Ga", "symbol": "Be_Ga–Sn_Ga", "charge": "0", "space_group_of_the_host": "C2/m", "series": ["Local modes of Be on a site of Ga paired with another defect, in β-Ga₂O₃", "Local modes of Be_Ga–Sn_Ga in β-Ga₂O₃, by charge", "Local modes of Be_Ga–Sn_Ga(0) across hosts"], "method": "Every value is calculated by DFT, and not measured, in the plane-wave PAW program VASP 6.6.1, and is in the meta-GGA r²SCAN unless it's under another method's name. The cell has 80 sites, on the lattice of r²SCAN in our DFT code, with one mean-value k-point, a cutoff of 500 eV and the PAW files Be, Ga_d_GW, O_GW_new and Sn_d. Each run began with a rough one in PBEsol. The form and spin that it starts from were the lowest at this charge in HSE06, in a search of many sites, shapes and spins in our DFT code, on an earlier build, in which this charge is stable for some Fermi levels. That leaves out states whose carrier spreads into the host's bands. Such a search misses a lower form in about 4% of cases. r²SCAN relaxed that start, and moved the light atom (Be#1) by ±0.02 Å along three axes. The other force constants began as the perfect supercell's in r²SCAN, with guessed springs for new bonds. Those that a local mode needs were then calculated, by further moves along it, until at least 95% of it lay along calculated moves. That analysis is by our own code. To compare methods, the screened hybrid HSE06 and the GGAs PBEsol and RPBE were each set to relax the defect in that cell, and to move one light atom there along its stiffest axis. All keep that one lattice. Each method's own would change its values. There is no dispersion term, spin–orbit coupling, temperature or zero-point expansion of the lattice.", "lab_check": "For modes of heavier atoms, r²SCAN passed a check against 45 measured lines in semiconductors, with none in an oxide. It found no mode for one. Its harmonic values of the rest were 2.0% off on average and 9% at worst, and its changes between defects in one host were 8% off, with the right sign in 269 of the 270 that were over 3%. HSE06 was about 2% off, and PBEsol and RPBE 3 to 4% too low. Over both H and heavier atoms, 45 isotope shifts were 4.6% off. Most of the measured lines were read in abstracts, reviews and tables, and no mode in a gap of the host's bands was among them.", "known_error": "In 95 defects in oxides, nitrides and other crystals with wide gaps, a cell of about twice this size changed local modes by 0.5% on average and 2.6% at most, but for one that relaxed otherwise. A 2×2×2 k-mesh changed those of about 120 defects by 0.2% on average and 3% at most. Harder PAW files at 950 eV changed 115 defects' modes by 0.5% on average and 7% at most. Moving every atom changed three defects' by at most 0.2%. A mode near a band's edge can count as local in one cell and not in another, and one can be missed if it's weakly localised, above all in a gap, or if it lies mostly on a displaced neighbour. Under 1,000 cm⁻¹ HSE06's values, which come from its forces, are now and then rough. ", "definitions": "A local mode here lies outside the perfect crystal's phonon bands (over 1% above their top, or in a gap and 2.5% clear of them), and has at least 30% of its kinetic energy on the light atoms and their neighbours. The defect's other atoms may have modes of their own, which are given apart, and only where they were calculated and lie over 2% above the bands. The point group is that of the atoms within about 3 Å of the defect, to 0.05 Å. Modes that it makes degenerate are given as one, at their mean, since the cell's shape and its k-points can split them, and can lower the point group too. Wavenumbers are harmonic unless they're called anharmonic, and are for each element's commonest isotope. Whether a mode shows in infrared absorption or Raman scattering isn't calculated. A light atom's force constants and own wavenumbers are with every other atom held, along its three principal axes, and aren't lines of a spectrum. Its quartiles are those of the wavenumbers among which its kinetic energy along that axis is shared once all atoms move. Inside the host's bands these are rough, since they rest mostly on the perfect crystal's force constants, and are no sharp lines. A small v is a vacancy.", "structure_in_r²SCAN": {"shape": "One Be lies on a 4-fold site of Ga, with 4 O at 1.63 to 1.88 Å. One Sn lies on a 6-fold site of Ga, with 6 O at 2.02 to 2.12 Å. Those two atoms are 3.36 Å apart.", "point_group": "Cs", "atoms_Å": {"Be#1": "0.000 0.000 0.000", "O#2": "0.821 -1.372 0.311", "O#3": "0.827 1.371 0.307", "O#4": "-0.553 -0.003 -1.570", "O#5": "-1.362 -0.004 1.302", "Sn#6": "-3.296 -0.003 0.637"}, "largest_force_left_eV/Å": 0.007}, "electrons_in_r²SCAN": {"net_spin_μB": 0, "least_gap_within_one_spin_at_the_k_point_eV": 3.8, "energies_of_other_net_spins_above_it_unrelaxed_eV": {"2 μB": 3.86}}, "top_of_the_host's_phonon_bands_in_r²SCAN": "809 cm⁻¹, from the force constants of a perfect cell of 170 sites. Those lack the long-range field of the longest longitudinal optical waves, which may lie higher, or in a gap. Without that field a gap among the optical bands can also close, and a mode in it then isn't listed.", "local_modes": "In r²SCAN none was found about Be#1, whose motion is shared among the host's own modes, or only weakly localised.", "light_atoms_in_r²SCAN": [{"atom": "Be#1", "neighbours_Å": {"O#2": 1.629, "O#3": 1.63, "O#4": 1.665, "O#5": 1.884}, "principal_axes": [{"axis": "-0.01 1.00 -0.01", "force_constant_eV/Å²": 17.0, "own_wavenumber_cm⁻¹": 716, "quartiles_cm⁻¹": [670, 810, 810]}, {"axis": "0.75 0.01 0.66", "force_constant_eV/Å²": 13.3, "own_wavenumber_cm⁻¹": 634, "quartiles_cm⁻¹": [530, 660, 740]}, {"axis": "0.66 0.00 -0.75", "force_constant_eV/Å²": 6.03, "own_wavenumber_cm⁻¹": 427, "quartiles_cm⁻¹": [280, 440, 480]}]}], "own_wavenumber_of_Be#1_along_its_stiffest_axis": {"by_method_cm⁻¹": {"r²SCAN": 716, "HSE06": 731, "PBEsol": 714, "RPBE": 721}, "methods'_range_as_%_of_their_mean": 2.4}, "bonds_by_method_Å": {"mean from Be#1 to O#2, O#3 and O#4": {"r²SCAN": 1.642, "HSE06": 1.641, "PBEsol": 1.647, "RPBE": 1.643}}, "host_crystal": {"primitive_cell_Å": ["0.0000 3.0398 0.0000", "-1.3888 0.0000 5.6410", "6.1283 -1.5199 0.0022"], "supercell_matrices": {"80 sites": [[-1, 1, -1], [2, 0, -1], [-3, -1, -1]]}}, "run_times": ["r²SCAN relaxation, force constants and local modes, in VASP, in the small cell (80 atoms): 2,075 s on 16 vCPUs (AMD EPYC).", "HSE06 relaxation and displacements, in VASP, in the small cell (80 atoms): 2,160 s on 32 vCPUs (AMD EPYC).", "PBEsol relaxation and displacements, in VASP, in the small cell (80 atoms): 335 s on 16 vCPUs (AMD EPYC).", "RPBE relaxation and displacements, in VASP, in the small cell (80 atoms): 547 s on 16 vCPUs (AMD EPYC).", "r²SCAN single point at another spin, in VASP, in the small cell (80 atoms): 260 s on 16 vCPUs (Intel Xeon)."]}